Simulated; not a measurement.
{"formula": "Sc2SbSe", "space_group": "Pnma", "property": "orbital make-up of the electronic states", "method": {"name": "r²SCAN, with Löwdin's projections of the states", "program": "our DFT code", "known_error": "In our tests on 61 crystals, our DFT code and VASP agreed within 0.05 eV on a centre and 1 point on a share nine times in ten, but another choice of orbitals often changes a share by 10 to 60% of itself, and typically moves a centre by 0.1 eV, or by 0.3 for an early metal's d and 0.7 for a metal's p."}, "notes": ["Our DFT code projects the states on free atoms' orbitals, made orthogonal by Löwdin's method, and our own script averages over energy, so counts and shares are approximate.", "A shell's centre is the mean energy of the middle 80% of its filled states, over all its element's atoms, and its marks are the means around their 10% and 90% points. Its count includes its share of the bonds, so a formally empty shell has one too.", "Energies are from the Fermi level, and states are counted down to −17 eV. A shell may have gaps between its marks, so its centre is a mean and needn't be a level. Weight in a distant band can pull a mark far out, and the centre too.", "Densities of states are of both spins, and are converged to about 5%, except beside narrow peaks and in dips. Those at the Fermi level are averaged over about 0.1 eV, so beside a steep edge they take in its tail.", "The rest of the states lies in shells that aren't named, such as most elements' outer s, or in no orbital, as between the atoms. Most metals' empty p shells aren't projected on, so their neighbours' counts and shares take in part of that weight.", "The d shell of Sc is wide enough to take in part of the neighbours' states, so its weight in the filled states and at the Fermi level can be too high.", "These states are calculated without spin–orbit coupling, which would split Sb 5p and Se 4p."], "caution": "The crystal's structure or ground state is in some doubt; see the notes after the results.", "structure": {"cell": {"a": 6.841, "b": 4.03, "c": 13.578}, "sites": [["Sc", "4c", 0.1589, 0.25, 0.2434], ["Sc", "4c", 0.2594, 0.25, 0.5012], ["Sb", "4c", 0.0929, 0.25, 0.8557], ["Se", "4c", 0.4167, 0.25, 0.101]], "relaxed_in": "r²SCAN", "starting_structure": "a guess, made by putting other elements into another crystal's structure, and relaxing or resizing it with learned potentials"}, "values": {"filled_shells": {"Sc 3d": {"electrons_per_atom": 1.8, "centre_eV": -2.74, "lower_mark_eV": null, "upper_mark_eV": -0.2}, "Sb 5s": {"electrons_per_atom": 1.6, "centre_eV": -9.91, "lower_mark_eV": -10.4, "upper_mark_eV": -8.6}, "Sb 5p": {"electrons_per_atom": 4.1, "centre_eV": -2.96, "lower_mark_eV": -4.9, "upper_mark_eV": -1.9}, "Se 4p": {"electrons_per_atom": 4.7, "centre_eV": -4.51, "lower_mark_eV": -5.7, "upper_mark_eV": -2.9}}, "states_at_the_fermi_level_per_eV_per_atom": 0.43, "mean_states_per_eV_per_atom_in_ranges_from_the_fermi_level": {"−1.5 to 0 eV": 0.2, "−0.3 to 0 eV": 0.5, "0 to 0.3 eV": 0.49, "0 to 1.5 eV": 0.96}, "shares_at_the_fermi_level_percent": {"Sc 3d": 88, "Sb 5p": 3, "Se 4p": 2, "the rest": 6}, "states_at_the_fermi_level_per_eV_per_atom_of_its_element": {"Sc 3d": 0.76, "Sb 5s": 0.002, "Sb 5p": 0.054, "Se 4p": 0.039}}, "ground_state": {"method": "r²SCAN", "program": "our DFT code", "energy_above_hull_meV_per_atom": 0, "magnetic_order": "none"}, "notes_on_the_results": {"notes": ["Part of Sc 3d lies far down, among the s bands, which pull its lower mark down to −7.3 eV, so that isn't given as a value.", "Within 1.5 eV of the Fermi level the density of states, per eV and atom and averaged over about 0.1 eV, is highest (1.53) at +1.40 eV. Within 1.5 eV of the Fermi level it is lowest (0.011) at −0.70 eV.", "The remaining notes are on the crystal's structure and ground state.", "Learned potentials relaxed some other structures of this formula and put them higher, and DFT didn't calculate them, so one may still be lower."]}, "run_times": {"this_property": ["Our DFT code, r²SCAN single point with density of states (16 atoms, 135 k-points, 800-point k-mesh for the density of states): 46 s on 16 vCPUs (AMD EPYC)."]}}